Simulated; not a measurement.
{"formula": "Cs3PoF8", "space_group": "I-42m", "property": "magnetic ordering temperature, exchange couplings and magnons", "method": {"name": "r²SCAN linear response, with a classical Monte Carlo", "program": "The DFT code and UppASD 6.0.2"}, "notes": ["These values belong to the calculated collinear order, which may well not be the real one, and another order would have others.", "The spins are turned slightly, with all the electrons free to relax, and the energy is mapped on E = −Σ J e·e over pairs of unit vectors, so a positive J favours parallel spins.", "The model leaves out anisotropy, which can hold a collinear order against a small gain.", "The Curie–Weiss temperature is much rougher than an ordering temperature, and can have the wrong sign where couplings compete.", "A coupling's neighbours are the number of such pairs that an atom of its first site has, on average.", "An element's sites are numbered as they come in the structure.", "The values leave out spin–orbit coupling.", "The remaining notes are on the crystal's structure and ground state.", "Nearly all the compounds of Po from which the hull is built are copies of like elements' compounds, so a missing competing phase is likelier than usual.", "Without a U, r²SCAN can turn an insulating oxide or halide with moments into a metal.", "r²SCAN can give a metal moments that are too large, or that the real one lacks, and can choose the wrong order."], "caution": "Some of these results are doubtful; see the notes after them.", "values": {"curie_temperature_K": null, "mean_field_temperature_K": null, "curie_weiss_temperature_K": 258, "model_keeps_the_order": false, "magnon_bandwidth_meV": null, "mean_spins_with_what_they_induce_μB": {"Po": 0.31, "F1": 0.09, "F2": 0.08}, "chief_couplings": [{"pair": "Po–F2", "distance_Å": 2.15, "neighbours": 4, "J_meV": 20.0}, {"pair": "Po–F1", "distance_Å": 2.17, "neighbours": 4, "J_meV": 22.3}, {"pair": "F1–F2", "distance_Å": 2.5, "neighbours": 1, "J_meV": 1.1}, {"pair": "F1–F2", "distance_Å": 2.68, "neighbours": 2, "J_meV": 2.9}, {"pair": "F1–F2", "distance_Å": 2.94, "neighbours": 1, "J_meV": 0.39}, {"pair": "F1–F2", "distance_Å": 4.09, "neighbours": 1, "J_meV": 7.6}, {"pair": "F1–F1", "distance_Å": 2.53, "neighbours": 1, "J_meV": 1.9}, {"pair": "F1–F1", "distance_Å": 3.95, "neighbours": 2, "J_meV": 7.9}, {"pair": "F2–F2", "distance_Å": 3.16, "neighbours": 2, "J_meV": 4.8}, {"pair": "F2–F2", "distance_Å": 4.13, "neighbours": 1, "J_meV": 7.2}]}, "structure": {"cell": {"a": 7.265, "c": 9.377}, "sites": [["Cs", "2a", 0, 0, 0], ["Cs", "4d", 0, 0.5, 0.25], ["Po", "2b", 0, 0, 0.5], ["F", "8i", 0.123, 0.123, 0.3119], ["F", "8i", 0.2009, 0.2009, 0.5648]], "relaxed_in": "r²SCAN", "starting_structure": "a guess, made by putting other elements into another crystal's structure, with its cell estimated from like compounds, by learned potentials and a fit to DFT's volumes"}, "ground_state": {"method": "r²SCAN", "program": "dft", "energy_above_hull_meV_per_atom": 0, "magnetic_order": "ferromagnetic", "kind_of_order_is_decided_in_this_method": false}, "notes_on_the_results": {"notes": ["No d or f shell in it has a moment of over 0.25 μB, so the model takes the atoms with the largest moments for its spins. Such moments needn't act as rigid spins, so its temperatures may be far off.", "An oxide or a halide without a gap is often a false metal, whose couplings can be far from the real crystal's.", "In this calculation it is a metal.", "All of one atom's couplings add up to: Po +163, F1 +53.5, F2 +50.4 meV. The model fades them out between 12 and 24 Å, and each sum is of the faded ones, though the chief couplings are given whole.", "Cooled in UppASD, the model ends in another collinear order, 1.6 meV per spin below this order. That gain is 4.8% of the cooled state's energy. In that state the F1–F2 pairs at 2.94 Å that are parallel in this order have a mean cosine of −1.00, and the Po–Po pairs at 6.95 Å that are parallel in this order have a mean cosine of −1.00.", "In a classical Monte Carlo (UppASD) the cooled state orders at 47 K, against 312 K in mean field. Since that state isn't the collinear order that was calculated, neither of its temperatures is given as a value. Moments this small change their size as they turn, which the model leaves out, so the temperatures may be wrong by a factor of two or more.", "The response is on a k-mesh of 343 points, with a smearing of 0.1 eV. The DFT code warned that this smearing is too wide for a gap on that mesh, so the couplings may be far from those at 0 K.", "A metal's distant couplings converge slowly. In our test on 142 metals of up to 16 atoms, by the force theorem, a k-mesh 1.5 times as fine, with the couplings faded out by 36 Å, changed the mean-field temperature by a median 1%. It changed those stiffnesses and magnon speeds that we would give as values by a median 3%, and one in ten by over 14%, and it reversed the order's stability against small turns in 9 of the metals.", "The remaining notes are on the crystal's structure and ground state.", "The magnetic order is undecided, since a rougher run with opposed spins, which are slight within the atomic spheres, ended near or below parallel spins and wasn't followed up."]}, "run_times": {"this_property": ["r²SCAN single point (12 atoms, 75 k-points, spin-polarised, light settings): 30 s on 4 vCPUs (Intel Xeon).", "r²SCAN single point with exchange couplings (12 atoms, 7×7×7 k-mesh, spin-polarised): 8.9 min on 8 vCPUs (Intel Xeon).", "UppASD, classical Heisenberg Monte Carlo temperature scan with the model's ground state (9 spins and 9,506 couplings per cell, supercells of some thousands of spins): 6.7 min on 4 vCPUs (AMD EPYC).", "Together these used 1.7 vCPU-hours."]}}